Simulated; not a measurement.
{"formula": "Li6IrO6", "space_group": "R-3", "property": "magnetic ordering temperature, exchange couplings and magnons", "method": {"name": "r²SCAN fit to collinear orders' energies, with a classical Monte Carlo", "program": "The DFT code and UppASD 6.0.2", "known_error": "On insulators in our tests, it came within a quarter of the measured ordering temperature for 8 of 17, and was mostly too high."}, "notes": ["The couplings are from the energies of collinear orders, with the relaxed crystal held. 6 runs were made, in cells of up to 26 atoms. The k-meshes have 40 to 50 points.", "They are fitted to E = −Σ J e·e over pairs of unit vectors, so a positive J favours parallel spins. There are 3 couplings, out to 6.9 Å, which take in those of longer bonds. They have as many terms as there are energies, so nothing tests the fit.", "The magnons are from linear spin-wave theory without anisotropy.", "The Curie–Weiss temperature is much rougher than an ordering temperature, and can have the wrong sign where couplings compete.", "A coupling's neighbours are the number of such pairs that an atom of its first site has, on average.", "With the same couplings, quantum spins S would have mean-field and Curie–Weiss temperatures (S + 1)/S times as large as these classical ones.", "The values leave out spin–orbit coupling.", "The remaining notes are on the crystal's structure and ground state.", "With spin–orbit coupling a gap in r²SCAN is usually too narrow, so it needn't be nearer the real one than the gap without.", "The magnetic orders were compared without spin–orbit coupling, which is strong on Ir, and can change which is lowest.", "r²SCAN can choose the wrong magnetic order, or give one to a crystal that really has none."], "caution": "The crystal's structure or ground state is in some doubt; see the notes after the results.", "structure": {"cell": {"a": 7.778, "c": 6.895}, "sites": [["Li", "18f", 0.0383, 0.2639, 0.6771], ["Ir", "3a", 0, 0, 0], ["O", "18f", 0.0554, 0.2243, 0.1642]], "relaxed_in": "r²SCAN", "starting_structure": "a guess, made by putting other elements into another crystal's structure, and relaxing or resizing it with learned potentials"}, "values": {"neel_temperature_K": 43, "mean_field_temperature_K": 69, "curie_weiss_temperature_K": -111, "model_keeps_the_order": true, "magnon_bandwidth_meV": 13, "fastest_magnon_speed_km_per_s": 6.5, "slowest_magnon_speed_km_per_s": 2.4, "mean_spins_with_what_they_induce_μB": {"Ir": 3.0}, "chief_couplings": [{"pair": "Ir–Ir", "distance_Å": 5.04, "neighbours": 6, "spins": "opposed", "J_meV": -3.8}, {"pair": "Ir–Ir", "distance_Å": 6.43, "neighbours": 6, "spins": "parallel", "J_meV": -0.91}, {"pair": "Ir–Ir", "distance_Å": 6.9, "neighbours": 2, "spins": "opposed", "J_meV": -0.2}]}, "ground_state": {"method": "r²SCAN", "program": "dft", "energy_above_hull_meV_per_atom": 0, "magnetic_order": "antiferromagnetic"}, "notes_on_the_results": {"notes": ["All of one atom's couplings add up to: Ir +17.8 meV. In such a sum each counts as positive where it favours this order. In the model, parallel spins lie 23 meV per spin above this order, with the structure held.", "In the model this order is stable against every small turn, so no spiral, canting or other order lies lower.", "The remaining notes are on the crystal's structure and ground state.", "Without a U, the gap in r²SCAN of a compound with moments on an open d shell can be several times too narrow."]}, "run_times": {"this_property": ["r²SCAN single point, 2 runs (26 atoms, 50 k-points, spin-polarised): 14 to 19 s each on 4 vCPUs (Intel Xeon).", "r²SCAN single point, 4 runs (26 atoms, spin-polarised): from 4 s (48 k-points) to 12 s (40 k-points) on 16 vCPUs, summing to 33 s.", "UppASD, classical Heisenberg Monte Carlo temperature scan with the model's ground state and spin waves (2 spins and 14 couplings per cell, supercells of some thousands of spins): 23 s on 16 vCPUs (AMD EPYC).", "Together these used 17 vCPU-minutes."]}}